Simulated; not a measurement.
{"series": "Mo clusters on Pt(111)", "what_changes": "the number of atoms", "about": "These values are gathered from the members' own records, and the series may have further members that aren't given here. A pair of members is compared in the methods that have both. The methods disagree on it if two put it in opposite orders, each by more than any stated margin, and it's otherwise too close to tell if one is within that margin. Signs are counted likewise. A percentage is null where the mean size is within the margin. Agreement between methods doesn't show that they're right.", "quantities": [{"quantity": "binding of the last atom, against a lone adatom, in eV", "methods_and_checks": ["Slab DFT in our DFT code, on the lowest flat and heaped clusters that a search with learned potentials and DFT found. Each semilocal method relaxed those, and any hybrid's or VASP's values are single points. A positive binding is a gain. One that breaks or much stretches a bond of the slab counts as reacted, and is used only where no other was found, or where most clusters react. A cluster is heaped if an atom sits on top of others, or stands over 1.2 Å above one and clearly further from the slab, so an upright one counts. Any other is called flat, and can be tilted, puckered or even three-dimensional. Either may be a saddle. This method missed our own marks against measurements. In r²SCAN+rVV10, dimers' binding on metals had a median error of 47% (0.09 eV; always guessing the measured median gives 34%), too strong in 6 of 14, with the right sign in 10 of 11 changes over 0.1 eV. Lone atoms' binding, nearly all on metals, had a median error of 26% (0.53 eV; always guessing the measured median gives 15%), too strong in 21 of 26, with the right sign in 48 of 62 changes over 0.1 eV. Whether the flat cluster of six is the lower gave the observed wetting in 50 of 59 pairs, and wrongly said 'wets' in 9 and 'does not wet' in 0, while guessing that metals alone are wetted gets 50. No nitride, silica or passivated face was among these. The search can miss a form's lowest cluster, and the slab, its mesh or a sheet's cell can be too small. A search of twice the effort from another seed, on 25 random pairs whose surface mostly stays intact, ended over 0.1 eV lower for 8 of 129 structures and as much higher for 1 (by at most 1.2 eV, or 11% of that one's binding against free atoms). It found 6 forms that the first hadn't, and missed 3. With a denser mesh (and a metal one layer thicker) or a wider sheet, the binding per atom of 12 clusters of four against free atoms moved by at most 0.09 eV (2%). Heaped less flat moved by at most 0.11 eV (10% of its mean size), but for one case whose new search missed the lowest heap, by 2.0 eV."], "members": [{"member": "2 atoms", "note": "Its own record lists doubts.", "r²SCAN+rVV10": 0.29, "RPBE": 0.22, "PBEsol": 0.45}, {"member": "3 atoms", "note": "Its own record lists doubts.", "r²SCAN+rVV10": 1.04, "RPBE": 0.92, "PBEsol": 1.22}, {"member": "4 atoms", "note": "Its own record lists doubts.", "r²SCAN+rVV10": 0.65, "RPBE": 0.52, "PBEsol": 0.82}, {"member": "5 atoms", "note": "A reacted structure lies 1.0 eV lower in r²SCAN+rVV10. Its own record lists doubts.", "r²SCAN+rVV10": 0.35, "RPBE": 0.26, "PBEsol": 0.54}, {"member": "6 atoms", "note": "A reacted structure lies 2.1 eV lower in r²SCAN+rVV10. Its own record lists doubts.", "r²SCAN+rVV10": 0.75, "RPBE": 0.59, "PBEsol": 0.85}], "agreement": {"margin": 0.05, "all methods": {"on_each_member's_sign": {"agree": 5, "disagree": 0}, "on_each_pair's_order": {"agree": 8, "disagree": 0, "too_close_to_tell": 2}}, "RPBE against r²SCAN+rVV10": {"on_each_member's_sign": {"agree": 5, "disagree": 0}, "on_each_pair's_order": {"agree": 9, "disagree": 0, "too_close_to_tell": 1}, "mean_difference": -0.114, "mean_absolute_difference_as_percent_of_the_mean_size": 18.5, "mean_absolute_difference_in_changes_between_members_as_percent_of_their_mean_size": 11.6}, "PBEsol against r²SCAN+rVV10": {"on_each_member's_sign": {"agree": 5, "disagree": 0}, "on_each_pair's_order": {"agree": 9, "disagree": 0, "too_close_to_tell": 1}, "mean_difference": 0.16, "mean_absolute_difference_as_percent_of_the_mean_size": 26.0, "mean_absolute_difference_in_changes_between_members_as_percent_of_their_mean_size": 10.5}}}, {"quantity": "energy per atom over the bulk metal, in eV", "methods_and_checks": ["Slab DFT in our DFT code, on the lowest flat and heaped clusters that a search with learned potentials and DFT found. Each semilocal method relaxed those, and any hybrid's or VASP's values are single points. A positive binding is a gain. One that breaks or much stretches a bond of the slab counts as reacted, and is used only where no other was found, or where most clusters react. A cluster is heaped if an atom sits on top of others, or stands over 1.2 Å above one and clearly further from the slab, so an upright one counts. Any other is called flat, and can be tilted, puckered or even three-dimensional. Either may be a saddle. This method missed our own marks against measurements. In r²SCAN+rVV10, dimers' binding on metals had a median error of 47% (0.09 eV; always guessing the measured median gives 34%), too strong in 6 of 14, with the right sign in 10 of 11 changes over 0.1 eV. Lone atoms' binding, nearly all on metals, had a median error of 26% (0.53 eV; always guessing the measured median gives 15%), too strong in 21 of 26, with the right sign in 48 of 62 changes over 0.1 eV. Whether the flat cluster of six is the lower gave the observed wetting in 50 of 59 pairs, and wrongly said 'wets' in 9 and 'does not wet' in 0, while guessing that metals alone are wetted gets 50. No nitride, silica or passivated face was among these. The search can miss a form's lowest cluster, and the slab, its mesh or a sheet's cell can be too small. A search of twice the effort from another seed, on 25 random pairs whose surface mostly stays intact, ended over 0.1 eV lower for 8 of 129 structures and as much higher for 1 (by at most 1.2 eV, or 11% of that one's binding against free atoms). It found 6 forms that the first hadn't, and missed 3. With a denser mesh (and a metal one layer thicker) or a wider sheet, the binding per atom of 12 clusters of four against free atoms moved by at most 0.09 eV (2%). Heaped less flat moved by at most 0.11 eV (10% of its mean size), but for one case whose new search missed the lowest heap, by 2.0 eV."], "members": [{"member": "2 atoms", "note": "Its own record lists doubts.", "r²SCAN+rVV10": 1.34, "RPBE": 1.24, "PBEsol": 1.45}, {"member": "3 atoms", "note": "Its own record lists doubts.", "r²SCAN+rVV10": 1.04, "RPBE": 0.97, "PBEsol": 1.12}, {"member": "4 atoms", "note": "Its own record lists doubts.", "r²SCAN+rVV10": 0.99, "RPBE": 0.93, "PBEsol": 1.05}, {"member": "5 atoms", "note": "A reacted structure lies 1.0 eV lower in r²SCAN+rVV10. Its own record lists doubts.", "r²SCAN+rVV10": 1.02, "RPBE": 0.96, "PBEsol": 1.07}, {"member": "6 atoms", "note": "A reacted structure lies 2.1 eV lower in r²SCAN+rVV10. Its own record lists doubts.", "r²SCAN+rVV10": 0.97, "RPBE": 0.93, "PBEsol": 1.03}], "agreement": {"margin": 0.04, "all methods": {"on_each_member's_sign": {"agree": 5, "disagree": 0}, "on_each_pair's_order": {"agree": 4, "disagree": 0, "too_close_to_tell": 6}}, "RPBE against r²SCAN+rVV10": {"on_each_member's_sign": {"agree": 5, "disagree": 0}, "on_each_pair's_order": {"agree": 4, "disagree": 0, "too_close_to_tell": 6}, "mean_difference": -0.066, "mean_absolute_difference_as_percent_of_the_mean_size": 6.2, "mean_absolute_difference_in_changes_between_members_as_percent_of_their_mean_size": 16.5}, "PBEsol against r²SCAN+rVV10": {"on_each_member's_sign": {"agree": 5, "disagree": 0}, "on_each_pair's_order": {"agree": 6, "disagree": 0, "too_close_to_tell": 4}, "mean_difference": 0.072, "mean_absolute_difference_as_percent_of_the_mean_size": 6.7, "mean_absolute_difference_in_changes_between_members_as_percent_of_their_mean_size": 17.7}}}, {"quantity": "heaped less flat, for the whole cluster (positive if flat is lower), in eV", "methods_and_checks": ["Slab DFT in our DFT code, on the lowest flat and heaped clusters that a search with learned potentials and DFT found. Each semilocal method relaxed those, and any hybrid's or VASP's values are single points. A positive binding is a gain. One that breaks or much stretches a bond of the slab counts as reacted, and is used only where no other was found, or where most clusters react. A cluster is heaped if an atom sits on top of others, or stands over 1.2 Å above one and clearly further from the slab, so an upright one counts. Any other is called flat, and can be tilted, puckered or even three-dimensional. Either may be a saddle. This method missed our own marks against measurements. In r²SCAN+rVV10, dimers' binding on metals had a median error of 47% (0.09 eV; always guessing the measured median gives 34%), too strong in 6 of 14, with the right sign in 10 of 11 changes over 0.1 eV. Lone atoms' binding, nearly all on metals, had a median error of 26% (0.53 eV; always guessing the measured median gives 15%), too strong in 21 of 26, with the right sign in 48 of 62 changes over 0.1 eV. Whether the flat cluster of six is the lower gave the observed wetting in 50 of 59 pairs, and wrongly said 'wets' in 9 and 'does not wet' in 0, while guessing that metals alone are wetted gets 50. No nitride, silica or passivated face was among these. The search can miss a form's lowest cluster, and the slab, its mesh or a sheet's cell can be too small. A search of twice the effort from another seed, on 25 random pairs whose surface mostly stays intact, ended over 0.1 eV lower for 8 of 129 structures and as much higher for 1 (by at most 1.2 eV, or 11% of that one's binding against free atoms). It found 6 forms that the first hadn't, and missed 3. With a denser mesh (and a metal one layer thicker) or a wider sheet, the binding per atom of 12 clusters of four against free atoms moved by at most 0.09 eV (2%). Heaped less flat moved by at most 0.11 eV (10% of its mean size), but for one case whose new search missed the lowest heap, by 2.0 eV."], "members": [{"member": "4 atoms", "note": "Its own record lists doubts.", "r²SCAN+rVV10": 1.57, "RPBE": 1.13, "PBEsol": 1.52}, {"member": "5 atoms", "note": "A reacted structure lies 1.0 eV lower in r²SCAN+rVV10. Its own record lists doubts.", "r²SCAN+rVV10": 0.61, "RPBE": 0.32, "PBEsol": 0.63}, {"member": "6 atoms", "note": "A reacted structure lies 2.1 eV lower in r²SCAN+rVV10. Its own record lists doubts.", "r²SCAN+rVV10": 0.53, "RPBE": 0.33, "PBEsol": 0.53}], "agreement": {"margin": 0.05, "all methods": {"on_each_member's_sign": {"agree": 3, "disagree": 0}, "on_each_pair's_order": {"agree": 2, "disagree": 0, "too_close_to_tell": 1}}, "RPBE against r²SCAN+rVV10": {"on_each_member's_sign": {"agree": 3, "disagree": 0}, "on_each_pair's_order": {"agree": 2, "disagree": 0, "too_close_to_tell": 1}, "mean_difference": -0.31, "mean_absolute_difference_as_percent_of_the_mean_size": 34.3, "mean_absolute_difference_in_changes_between_members_as_percent_of_their_mean_size": 23.1}, "PBEsol against r²SCAN+rVV10": {"on_each_member's_sign": {"agree": 3, "disagree": 0}, "on_each_pair's_order": {"agree": 3, "disagree": 0}, "mean_difference": -0.01, "mean_absolute_difference_as_percent_of_the_mean_size": 2.6, "mean_absolute_difference_in_changes_between_members_as_percent_of_their_mean_size": 6.7}}}]}